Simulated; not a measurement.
{"material": "Pnma IrSi(011) on Pnma GeS(100)", "family": "metals on semiconductors and insulators", "design": {"substrate": "GeS", "film": "IrSi", "fit": 1}, "method": "One abrupt interface between two stoichiometric slabs in vacuum, at 0 K, with the film strained to the substrate. Indices are on the axes of each space group's standard setting. Each crystal was relaxed beforehand in r²SCAN+rVV10 in VASP. The learned potential PET-MAD ranked its faces and endings, and with D3 chose the arrangement, and but for magnetic metals and some other magnets set the film's thinning and inner displacements and each slab's far face, which DFT holds as they are. r²SCAN+rVV10 in our DFT code (PAW, 480 eV, dipole correction) relaxed up to 6 Å on each side of the interface, and the same atoms of each slab alone, for up to three pairs of endings. The values are those of the pair with the highest work of separation less the cost of its two cuts, which is the potential's less what the bare slabs gain in DFT. Band edges are those of the unstrained bulk crystals in HSE06, plus any spin–orbit shift from r²SCAN in VASP, lined up by the atoms' potentials in each slab's middle, and followed to the interface along any field there.", "check_against_measurements": {"summary": "The barriers were compared with published measurements on 249 pairs, whatever face was measured and with a pair's two barriers related by its measured gap, and were 0.45 eV off for electrons and 0.53 for holes (root mean square), with the largest misses on wide gaps. Their differences between two substrates under one metal beat predicting none, though for electrons only narrowly without the gaps of over 5 eV, but those between two metals on one substrate didn't: they were 0.44 eV off against 0.38, though 70% of those measured at 0.2 eV or more had the right sign. The works were compared with those of 62 pairs, mostly from liquid drops on ceramics or glass and then raised by 28% (the median by which the solid metals' calculated surface energies exceed their liquids' measured surface tensions), and were 0.76 J/m² too high on average, most of all on nitrides, SiC and diamond, and their differences were worse than predicting none (1.04 against 0.54 J/m²). The dipole is unchecked. Where two metals' barriers were calculated to differ by 0.65 eV or more, the measured difference was typically a third of that, so a ranking of metals is the calculation's, and may not hold in real contacts. The 25 electron barriers that were calculated at 0.6 eV or less, with 1.5 eV or more for holes, were 0.5 eV too low on average. About a fifth of the library was added after this comparison: most of its magnets, ordered alloys and semimetals, every crystal of over 24 atoms, and those with Pr, Nd or a noble gas. Eleven electron barriers with those metals, seven of them Cr's, were then 0.77 eV off, or 0.43 without Cr on BN, which was 2.2 eV too low. Three more were stopped unfinished.", "properties": {"electron barrier": {"bar": "missed, with an error in a change of substrate of 0.63 eV, against a bar of 0.40 and 1.31 for predicting no change", "least_change_taken_as_resolved": "0.65 eV"}, "hole barrier": {"bar": "missed, with an error in a change of substrate of 0.80 eV, against a bar of 0.40 and 1.71 for predicting no change", "least_change_taken_as_resolved": "0.8 eV"}}, "failed": {"a barrier's change between two metals on one substrate": "an error of 0.44 eV, against a bar of 0.40 and 0.38 for predicting no change", "work of separation": "an error in a change of 1.04 J/m², against a bar of 0.45 and 0.54 for predicting no change"}}, "known_limit": "Against measurements of liquid metals on crystals with a gap, this method's works of separation did worse than predicting no change. They are those of ideal, clean faces, and can be many times the measured ones, above all on diamond, SiC and nitrides.", "warnings": ["Nothing tests how far the two crystals would react in time, or whether this interface could be grown. Other faces, endings or oxygen contents can give very different values."], "substrate": {"formula": "GeS", "space_group": "Pnma", "lattice_lengths_A": [10.519, 3.602, 4.409], "face": "(100)", "cells_in_the_ending": 1, "outer_planes_before_relaxing": "GeS, GeS at 2.5 Å", "on_the_relaxed_bare_face": "each element's outermost atom lies at a depth of 0.0 Å for Ge and 0.3 Å for S", "hse06_gap_eV": 1.69, "r2scan_rvv10_gap_without_spin_orbit_coupling_eV": 1.3, "spin_orbit_coupling_included": true, "bare_ionisation_energy_eV": 5.16, "bare_electron_affinity_eV": 3.47}, "film": {"formula": "IrSi", "space_group": "Pnma", "lattice_lengths_A": [5.529, 3.248, 6.244], "face": "(011)", "cells_in_the_ending": 1, "outer_planes_before_relaxing": "Si₂, Ir₄ at 0.9 Å, Si₂ at 1.8 Å, Si₂ at 2.9 Å", "on_the_relaxed_bare_face": "each element's outermost atom lies at a depth of 0.0 Å for Si and 0.6 Å for Ir", "note": "The lattice lengths are the unstrained crystal's, and the bare levels the strained film's.", "bare_work_function_eV": 4.81}, "fit": "2 cells of IrSi(011) on 5 of GeS(100), with [100] along [011], in 79.4 Å² and 164 atoms; the film is strained by +3.0% and −0.9% in the plane and −1.1% along its normal", "values": {"electron_barrier_eV": 0.91, "hole_barrier_eV": 0.78, "work_of_separation_J_per_m2": 1.14, "shortest_distance_across_A": 2.27, "interface_dipole_eV": 0.43}, "standard_errors": {}, "definitions": {"electron_barrier_eV": "The substrate's conduction edge less the Fermi level.", "hole_barrier_eV": "The Fermi level less the substrate's valence edge.", "work_of_separation_J_per_m2": "The energy to part the interface into two relaxed slabs, with the film still strained.", "shortest_distance_across_A": "The shortest distance between an atom of the substrate and one of the film.", "interface_dipole_eV": "How far joining raises the film's levels against the substrate's, from where a common vacuum level puts them."}, "search": ["the learned potential PET-MAD, with D3's dispersion, relaxed 32 placings, and has a work of separation of 1.09 J/m² for this one", "GeS ends, before relaxing and in one cell of its face, in GeS, GeS at 2.5 Å", "IrSi ends, before relaxing and in one cell of its face, in Si₂, Ir₄ at 0.9 Å, Si₂ at 1.8 Å, Si₂ at 2.9 Å"], "other_endings": [], "bonding": "shortest distance across 2.27 Å (Si–S, the film's atom first); contacts within 1.17 times their covalent radii and 0.7 Å of both atoms' shortest: Si–S 2.5 per nm² at 2.27–2.40 Å, Si–Ge 2.5 per nm² at 2.44–2.54 Å, Ir–Ge 5.0 per nm² at 2.48–2.69 Å", "structure": {"cell_A": [[3.602, 4.409, 0.0], [-10.806, 8.819, 0.0], [0.0, 0.0, 50.4]], "symbols": "Ge S S Ge Ge S S Ge Ge S S Ge Ge S S Ge Ge S S Ge Ge S S Ge Ge S S Ge Ge S S Ge Ge S S Ge Ge S S Ge Ge S S Ge Ge S S Ge Ge S S Ge Ge S S Ge Ge S S Ge Ge S S Ge Ge S S Ge Ge S S Ge Ge S S Ge Ge S S Ge Ge S S Ge Ge S S Ge Ge S S Ge Ge S S Ge Ge S S Ge Si Si Ir Ir Ir Ir Si Si Si Si Ir Ir Ir Ir Si Si Si Si Ir Ir Ir Ir Si Si Si Si Ir Ir Ir Ir Si Si Si Si Ir Ir Ir Ir Si Si Si Si Ir Ir Ir Ir Si Si Si Si Ir Ir Ir Ir Si Si Si Si Ir Ir Ir Ir Si Si", "substrate_atoms": 100, "positions_from_the_learned_potential_A": [[-8.11, 7.06, 7.29], [-9.9, 8.66, 7.6], [-4.5, 10.87, 9.63], [-6.3, 9.28, 9.93], [-8.1, 8.24, 12.65], [-6.3, 11.05, 12.95], [-4.5, 8.85, 15.02], [-6.3, 10.44, 15.32], [-8.1, 7.19, 17.91], [-9.91, 8.79, 18.21], [-4.5, 10.99, 20.28], [-6.3, 9.4, 20.57], [-8.1, 8.24, 23.17], [-6.3, 11.05, 23.47], [-4.5, 8.85, 25.54], [-6.3, 10.44, 25.83], [-8.21, 7.17, 28.52], [-9.96, 8.73, 29.02], [-4.73, 10.91, 30.94], [-6.42, 9.07, 31.41], [-0.9, 7.06, 7.29], [-2.7, 8.66, 7.6], [-0.9, 6.47, 9.63], [-2.7, 4.87, 9.93], [-4.5, 3.83, 12.65], [-2.7, 6.64, 12.95], [-0.9, 4.44, 15.02], [-2.7, 6.03, 15.32], [-0.9, 7.19, 17.91], [-2.7, 8.79, 18.21], [-0.9, 6.58, 20.28], [-2.7, 4.99, 20.57], [-4.5, 3.83, 23.17], [-2.7, 6.64, 23.47], [-0.9, 4.44, 25.54], [-2.7, 6.03, 25.83], [-0.71, 7.24, 28.55], [-2.81, 8.59, 28.94], [-0.61, 6.39, 31.05], [-2.83, 4.95, 32.22], [-4.5, 7.06, 7.29], [-6.3, 8.66, 7.6], [-4.5, 6.47, 9.63], [-2.7, 9.28, 9.93], [-4.5, 8.24, 12.65], [-6.3, 6.64, 12.95], [-4.5, 4.44, 15.02], [-6.3, 6.03, 15.32], [-4.5, 7.19, 17.91], [-6.3, 8.79, 18.21], [-4.5, 6.58, 20.28], [-2.7, 9.4, 20.57], [-4.5, 8.24, 23.17], [-6.3, 6.64, 23.47], [-4.5, 4.44, 25.54], [-6.3, 6.03, 25.83], [-4.59, 6.93, 28.62], [-6.36, 8.59, 28.88], [-4.73, 6.41, 30.98], [-2.89, 9.42, 31.11], [-8.11, 11.46, 7.29], [0.9, 4.25, 7.6], [-8.1, 10.87, 9.63], [-9.9, 9.28, 9.93], [2.7, 3.83, 12.65], [0.9, 2.24, 12.95], [-8.1, 8.85, 15.02], [0.9, 1.63, 15.32], [-8.1, 11.6, 17.91], [0.9, 4.38, 18.21], [-8.1, 10.99, 20.28], [-9.91, 9.4, 20.57], [2.7, 3.83, 23.17], [0.9, 2.24, 23.47], [-8.1, 8.85, 25.54], [0.9, 1.63, 25.83], [-8.06, 11.48, 28.52], [1.02, 4.37, 28.77], [-8.07, 10.87, 30.88], [-9.96, 9.65, 31.35], [-0.9, 2.65, 7.29], [-2.7, 4.25, 7.6], [-0.9, 2.06, 9.63], [0.9, 4.87, 9.93], [-0.9, 3.83, 12.65], [-2.7, 2.24, 12.95], [2.7, 4.44, 15.02], [0.9, 6.03, 15.32], [-0.9, 2.78, 17.91], [-2.7, 4.38, 18.21], [-0.9, 2.17, 20.28], [0.9, 4.99, 20.57], [-0.9, 3.83, 23.17], [-2.7, 2.24, 23.47], [2.7, 4.44, 25.54], [0.9, 6.03, 25.83], [-0.91, 2.86, 28.4], [-2.65, 4.39, 28.78], [-0.82, 2.37, 30.8], [1.22, 5.04, 31.01], [-2.51, 5.0, 43.11], [-0.33, 2.15, 43.11], [-0.3, 4.49, 42.45], [-10.19, 8.9, 42.45], [1.91, 2.58, 42.22], [-2.48, 2.71, 42.22], [-1.18, 6.61, 41.67], [1.95, 4.93, 41.67], [-1.5, 4.11, 40.48], [0.74, 1.34, 40.48], [0.75, 3.67, 39.71], [-3.78, 3.63, 39.71], [-2.37, 6.18, 39.53], [-1.46, 1.78, 39.53], [-0.16, 5.72, 38.76], [3.03, 4.11, 38.76], [-0.5, 3.29, 37.71], [-3.68, 4.96, 37.73], [1.73, 2.87, 36.96], [-2.8, 2.82, 37.03], [-1.43, 5.37, 36.8], [-0.47, 0.99, 36.79], [0.85, 4.91, 36.03], [-1.38, 7.69, 36.07], [0.54, 2.36, 34.79], [-2.6, 4.05, 34.95], [-2.6, 6.46, 34.24], [-1.78, 1.88, 34.31], [-0.4, 4.52, 34.12], [-4.79, 4.54, 34.1], [1.82, 4.08, 33.25], [-0.32, 6.84, 33.25], [-7.91, 9.41, 43.11], [-5.73, 6.56, 43.11], [-5.7, 8.9, 42.45], [-4.79, 4.49, 42.45], [-3.49, 6.99, 42.22], [-7.88, 7.12, 42.22], [-6.58, 11.02, 41.67], [-3.45, 9.34, 41.67], [-6.9, 8.52, 40.48], [-4.67, 5.75, 40.48], [-4.65, 8.08, 39.71], [-9.19, 8.04, 39.71], [-7.77, 10.59, 39.53], [-6.87, 6.19, 39.53], [-5.56, 10.13, 38.76], [-2.37, 8.52, 38.76], [-5.94, 7.73, 37.7], [-9.08, 9.36, 37.7], [-3.7, 7.3, 36.97], [-8.22, 7.29, 36.92], [-6.79, 9.81, 36.76], [-5.86, 5.4, 36.81], [-4.58, 9.35, 35.99], [-6.8, 12.18, 35.87], [-4.86, 6.9, 34.85], [-8.0, 8.55, 34.79], [-7.98, 10.89, 34.21], [-7.12, 6.31, 34.36], [-5.75, 8.98, 33.89], [-10.2, 8.91, 33.66], [-3.46, 8.49, 33.28], [-5.54, 11.27, 33.23]], "relaxed_positions_A": [[-8.11, 7.06, 7.29], [-9.9, 8.66, 7.6], [-4.5, 10.87, 9.63], [-6.3, 9.28, 9.93], [-8.1, 8.24, 12.65], [-6.3, 11.05, 12.95], [-4.5, 8.85, 15.02], [-6.3, 10.44, 15.32], [-8.1, 7.19, 17.91], [-9.91, 8.79, 18.21], [-4.5, 10.99, 20.28], [-6.3, 9.4, 20.57], [-8.1, 8.24, 23.17], [-6.3, 11.05, 23.47], [-4.5, 8.85, 25.54], [-6.3, 10.44, 25.83], [-8.22, 7.21, 28.42], [-9.95, 8.75, 28.94], [-4.78, 10.89, 30.9], [-6.45, 9.05, 31.38], [-0.9, 7.06, 7.29], [-2.7, 8.66, 7.6], [-0.9, 6.47, 9.63], [-2.7, 4.87, 9.93], [-4.5, 3.83, 12.65], [-2.7, 6.64, 12.95], [-0.9, 4.44, 15.02], [-2.7, 6.03, 15.32], [-0.9, 7.19, 17.91], [-2.7, 8.79, 18.21], [-0.9, 6.58, 20.28], [-2.7, 4.99, 20.57], [-4.5, 3.83, 23.17], [-2.7, 6.64, 23.47], [-0.9, 4.44, 25.54], [-2.7, 6.03, 25.83], [-0.73, 7.26, 28.55], [-2.81, 8.6, 28.91], [-0.6, 6.45, 31.05], [-2.92, 5.07, 32.17], [-4.5, 7.06, 7.29], [-6.3, 8.66, 7.6], [-4.5, 6.47, 9.63], [-2.7, 9.28, 9.93], [-4.5, 8.24, 12.65], [-6.3, 6.64, 12.95], [-4.5, 4.44, 15.02], [-6.3, 6.03, 15.32], [-4.5, 7.19, 17.91], [-6.3, 8.79, 18.21], [-4.5, 6.58, 20.28], [-2.7, 9.4, 20.57], [-4.5, 8.24, 23.17], [-6.3, 6.64, 23.47], [-4.5, 4.44, 25.54], [-6.3, 6.03, 25.83], [-4.61, 6.94, 28.56], [-6.36, 8.59, 28.78], [-4.78, 6.47, 30.96], [-2.92, 9.44, 31.08], [-8.11, 11.46, 7.29], [0.9, 4.25, 7.6], [-8.1, 10.87, 9.63], [-9.9, 9.28, 9.93], [2.7, 3.83, 12.65], [0.9, 2.24, 12.95], [-8.1, 8.85, 15.02], [0.9, 1.63, 15.32], [-8.1, 11.6, 17.91], [0.9, 4.38, 18.21], [-8.1, 10.99, 20.28], [-9.91, 9.4, 20.57], [2.7, 3.83, 23.17], [0.9, 2.24, 23.47], [-8.1, 8.85, 25.54], [0.9, 1.63, 25.83], [-8.06, 11.54, 28.45], [1.0, 4.41, 28.73], [-8.07, 10.91, 30.78], [-9.94, 9.68, 31.3], [-0.9, 2.65, 7.29], [-2.7, 4.25, 7.6], [-0.9, 2.06, 9.63], [0.9, 4.87, 9.93], [-0.9, 3.83, 12.65], [-2.7, 2.24, 12.95], [2.7, 4.44, 15.02], [0.9, 6.03, 15.32], [-0.9, 2.78, 17.91], [-2.7, 4.38, 18.21], [-0.9, 2.17, 20.28], [0.9, 4.99, 20.57], [-0.9, 3.83, 23.17], [-2.7, 2.24, 23.47], [2.7, 4.44, 25.54], [0.9, 6.03, 25.83], [-0.92, 2.9, 28.35], [-2.68, 4.43, 28.73], [-0.82, 2.39, 30.74], [1.22, 5.05, 30.98], [-2.49, 5.06, 43.12], [-0.31, 2.22, 43.12], [-0.28, 4.55, 42.46], [-10.18, 8.96, 42.46], [1.93, 2.64, 42.23], [-2.46, 2.78, 42.23], [-1.16, 6.68, 41.68], [1.97, 4.99, 41.68], [-1.48, 4.17, 40.49], [0.75, 1.4, 40.49], [0.77, 3.73, 39.72], [-3.77, 3.69, 39.72], [-2.35, 6.24, 39.54], [-1.45, 1.84, 39.53], [-0.14, 5.78, 38.77], [3.05, 4.17, 38.77], [-0.46, 3.35, 37.7], [-3.66, 5.01, 37.73], [1.77, 2.92, 36.91], [-2.78, 2.88, 37.03], [-1.4, 5.43, 36.79], [-0.45, 1.05, 36.8], [0.88, 4.96, 36.02], [-1.35, 7.75, 36.06], [0.58, 2.39, 34.73], [-2.57, 4.09, 34.93], [-2.57, 6.5, 34.26], [-1.73, 1.92, 34.32], [-0.37, 4.54, 34.12], [-4.76, 4.6, 34.08], [1.87, 4.13, 33.26], [-0.3, 6.87, 33.27], [-7.9, 9.47, 43.12], [-5.72, 6.62, 43.12], [-5.68, 8.96, 42.46], [-4.78, 4.55, 42.46], [-3.47, 7.05, 42.23], [-7.86, 7.18, 42.23], [-6.56, 11.08, 41.68], [-3.43, 9.4, 41.68], [-6.89, 8.58, 40.49], [-4.65, 5.81, 40.49], [-4.64, 8.14, 39.72], [-9.17, 8.1, 39.72], [-7.76, 10.65, 39.54], [-6.85, 6.25, 39.53], [-5.54, 10.19, 38.77], [-2.36, 8.58, 38.77], [-5.91, 7.79, 37.71], [-9.06, 9.42, 37.7], [-3.67, 7.34, 36.97], [-8.19, 7.33, 36.93], [-6.77, 9.86, 36.77], [-5.85, 5.45, 36.8], [-4.56, 9.39, 36.01], [-6.75, 12.24, 35.88], [-4.85, 6.94, 34.85], [-7.97, 8.59, 34.78], [-7.93, 10.94, 34.25], [-7.1, 6.36, 34.39], [-5.73, 9.02, 33.93], [-10.13, 8.93, 33.65], [-3.43, 8.55, 33.29], [-5.49, 11.28, 33.17]], "largest_force_eV_per_A": 0.075}, "run_times": ["structure search with the learned potential PET-MAD and D3 (164 atoms): 329 s on 16 vCPUs (Intel Xeon).", "r²SCAN+rVV10 potentials and edges of a bulk crystal in our DFT code (8 atoms): 6 s on 16 vCPUs (Intel Xeon).", "HSE06 band edges of a bulk crystal in our DFT code (8 atoms): 6 s on 16 vCPUs (AMD EPYC).", "r²SCAN+rVV10 relaxation of a slab in our DFT code, 3 runs (64 to 164 atoms): 136 to 1,523 s each on 16 vCPUs (Intel Xeon).", "r²SCAN+rVV10 single point of a slab in our DFT code, 3 runs (64 to 164 atoms): 72 to 394 s each on 16 vCPUs (Intel Xeon)."]}